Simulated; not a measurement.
{"material": "P4/mmm PdHg(101) on Fddd Ag₂SO₄(001)", "family": "metals on semiconductors and insulators", "design": {"substrate": "Ag2SO4", "film": "PdHg", "fit": 1}, "method": "One abrupt interface between two stoichiometric slabs in vacuum, at 0 K, with the film strained to the substrate. Each crystal was relaxed beforehand in r²SCAN+rVV10 in VASP. The learned potential PET-MAD ranked its faces and endings, and with D3 chose the arrangement, and but for a ferromagnet set the film's thinning and inner displacements and each slab's far face, which DFT holds as they are. r²SCAN+rVV10 in our DFT code (PAW, 480 eV, dipole correction) relaxed up to 6 Å on each side of the interface, and the same atoms of each slab alone, for up to three pairs of endings. The values are those of the pair with the highest work of separation less what its two cuts cost in the potential. Band edges are those of the unstrained bulk crystals in HSE06, plus any spin–orbit shift from r²SCAN in VASP, lined up by the atoms' potentials in each slab's middle, and followed to the interface along any field there.", "check_against_measurements": {"summary": "The barriers were compared with published measurements on 249 pairs, whatever face was measured and with a pair's two barriers related by its measured gap, and were 0.45 eV off for electrons and 0.53 for holes (root mean square), with the largest misses on wide gaps. Their differences between two substrates under one metal beat predicting none, though for electrons only narrowly without the gaps of over 5 eV, but those between two metals on one substrate didn't: they were 0.44 eV off against 0.38, though 70% of those measured at 0.2 eV or more had the right sign. The works were compared with those of 62 pairs, mostly from liquid drops on ceramics or glass and then raised by 28% (the median by which the solid metals' calculated surface energies exceed their liquids' measured surface tensions), and were 0.76 J/m² too high on average, most of all on nitrides, SiC and diamond, and their differences were worse than predicting none (1.04 against 0.54 J/m²). The dipole is unchecked. Where two metals' barriers were calculated to differ by 0.65 eV or more, the measured difference was typically a third of that, so a ranking of metals is the calculation's, and may not hold in real contacts. The 25 electron barriers that were calculated at 0.6 eV or less, with 1.5 eV or more for holes, were 0.5 eV too low on average. About a fifth of the library was added after this comparison: most of its magnets, ordered alloys and semimetals, every crystal of over 24 atoms, and those with Pr, Nd or a noble gas. Eleven electron barriers with those metals, seven of them Cr's, were then 0.77 eV off, or 0.43 without Cr on BN, which was 2.2 eV too low. Three more were stopped unfinished.", "properties": {"electron barrier": {"bar": "missed, with an error in a change of substrate of 0.63 eV, against a bar of 0.40 and 1.31 for predicting no change", "least_change_taken_as_resolved": "0.65 eV"}, "hole barrier": {"bar": "missed, with an error in a change of substrate of 0.80 eV, against a bar of 0.40 and 1.71 for predicting no change", "least_change_taken_as_resolved": "0.8 eV"}}, "failed": {"a barrier's change between two metals on one substrate": "an error of 0.44 eV, against a bar of 0.40 and 0.38 for predicting no change", "work of separation": "an error in a change of 1.04 J/m², against a bar of 0.45 and 0.54 for predicting no change"}}, "known_limit": "Against measurements of liquid metals on crystals with a gap, this method's works of separation did worse than predicting no change. They are those of ideal, clean faces, and can be many times the measured ones, above all on diamond, SiC and nitrides. Our DFT code often warns that a k-mesh, which is shifted off Γ, lacks the crystal's symmetry. For 107 bulk crystals with that warning, the HSE06 gaps were within 0.1 eV of VASP's. Its effect on the slabs is untested.", "warnings": ["Nothing tests whether the two crystals would react, or whether this interface could be grown. Other faces, endings or oxygen contents can give very different values."], "substrate": {"formula": "Ag2SO4", "space_group": "Fddd", "lattice_lengths_A": [5.774, 10.155, 12.617], "face": "(001)", "cells_in_the_ending": 1, "outer_planes_before_relaxing": "O₂, Ag₂S at 0.9 Å, O₂ at 1.7 Å", "hse06_gap_eV": 3.16, "spin_orbit_coupling_included": true, "bare_ionisation_energy_eV": 7.13, "bare_electron_affinity_eV": 3.97}, "film": {"formula": "PdHg", "space_group": "P4/mmm", "lattice_lengths_A": [3.03, 3.03, 3.791], "face": "(101)", "cells_in_the_ending": 1, "outer_planes_before_relaxing": "PdHg, PdHg at 2.4 Å", "bare_work_function_eV": 4.68}, "fit": "2 cells of PdHg(101) on 1 of Ag₂SO₄(001), with [11-1] along [100], in 29.3 Å² and 62 atoms; the film is strained by +3.5% and −3.7% in the plane and +0.6% along its normal", "values": {"electron_barrier_eV": 1.45, "hole_barrier_eV": 1.71, "work_of_separation_J_per_m2": 1.06, "shortest_distance_across_A": 2.32, "interface_dipole_eV": -0.74}, "standard_errors": {}, "definitions": {"electron_barrier_eV": "The substrate's conduction edge less the Fermi level.", "hole_barrier_eV": "The Fermi level less the substrate's valence edge.", "work_of_separation_J_per_m2": "The energy to part the interface into two relaxed slabs, with the film still strained.", "shortest_distance_across_A": "The shortest distance between an atom of the substrate and one of the film.", "interface_dipole_eV": "How far joining raises the film's levels against the substrate's, from where a common vacuum level puts them."}, "search": ["the learned potential PET-MAD, with D3's dispersion, relaxed 32 placings, and has a work of separation of 0.96 J/m² for this one", "Ag₂SO₄ ends, before relaxing and in one cell of its face, in O₂, Ag₂S at 0.9 Å, O₂ at 1.7 Å", "PdHg ends, before relaxing and in one cell of its face, in PdHg, PdHg at 2.4 Å"], "other_endings": [], "bonding": "shortest distance across 2.32 Å (Pd–O, the film's atom first); contacts within 1.17 times their covalent radii and 0.7 Å of both atoms' shortest: Pd–O 3.4 per nm² at 2.32 Å, Hg–Ag 10.2 per nm² at 2.83–3.10 Å, Pd–Ag 3.4 per nm² at 2.88 Å", "structure": {"cell_A": [[5.774, 0.0, 0.0], [-2.887, 5.078, 0.0], [0.0, 0.0, 43.2]], "symbols": "O O Ag Ag S O O O O Ag Ag S O O O O Ag Ag S O O O O Ag Ag S O O O O Ag Ag S O O O O Ag Ag S O O Pd Hg Pd Hg Pd Hg Pd Hg Pd Hg Pd Hg Pd Hg Pd Hg Pd Hg Pd Hg", "substrate_atoms": 42, "positions_from_the_learned_potential_A": [[2.29, 1.65, 6.93], [0.59, 3.42, 6.93], [-1.37, 4.31, 7.85], [4.27, 0.81, 7.86], [1.44, 2.54, 7.76], [2.32, 3.41, 8.62], [0.58, 1.67, 8.63], [-0.85, 4.21, 10.22], [3.74, 0.87, 10.22], [2.84, 3.27, 11.0], [0.04, 1.81, 11.0], [2.89, 0.0, 11.07], [2.04, 0.87, 11.93], [0.84, 4.21, 11.93], [-0.6, 1.67, 13.37], [3.49, 3.41, 13.37], [1.44, 4.38, 14.23], [1.44, 0.7, 14.23], [4.33, 2.54, 14.23], [-0.6, 3.41, 15.09], [3.49, 1.67, 15.09], [2.04, 4.21, 16.53], [0.84, 0.87, 16.53], [-0.0, 3.24, 17.38], [2.89, 1.84, 17.38], [5.77, 0.0, 17.38], [4.93, 0.87, 18.24], [-2.04, 4.21, 18.24], [2.15, 1.63, 19.76], [0.4, 3.29, 19.87], [-1.81, 4.1, 20.56], [4.18, 0.5, 20.42], [1.26, 2.38, 20.69], [2.04, 3.18, 21.66], [0.41, 1.41, 21.44], [-1.04, 3.96, 22.85], [3.5, 0.7, 22.65], [2.91, 3.06, 24.28], [-0.34, 1.64, 23.73], [-0.21, 4.97, 23.57], [1.78, 0.81, 24.33], [0.69, 4.24, 24.52], [3.82, 3.03, 36.01], [2.34, 0.47, 36.27], [-0.26, 4.03, 33.76], [2.6, 4.01, 33.74], [2.86, 2.48, 31.4], [-1.47, 5.02, 31.4], [-1.25, 3.47, 29.04], [1.66, 3.48, 29.06], [1.9, 1.97, 26.76], [-2.41, 4.55, 26.65], [5.26, 0.49, 36.01], [0.9, 3.01, 36.27], [1.18, 1.49, 33.76], [4.04, 1.47, 33.74], [1.41, 5.02, 31.4], [-0.03, 2.48, 31.4], [0.19, 0.95, 29.02], [3.11, 0.95, 29.05], [0.45, 4.48, 26.8], [-0.98, 2.0, 26.49]], "relaxed_positions_A": [[2.29, 1.65, 6.93], [0.59, 3.42, 6.93], [-1.37, 4.31, 7.85], [4.27, 0.81, 7.86], [1.44, 2.54, 7.76], [2.32, 3.41, 8.62], [0.58, 1.67, 8.63], [-0.85, 4.21, 10.22], [3.74, 0.87, 10.22], [2.84, 3.27, 11.0], [0.04, 1.81, 11.0], [2.89, 0.0, 11.07], [2.04, 0.87, 11.93], [0.84, 4.21, 11.93], [-0.6, 1.67, 13.37], [3.49, 3.41, 13.37], [1.44, 4.38, 14.23], [1.44, 0.7, 14.23], [4.33, 2.54, 14.23], [-0.6, 3.41, 15.09], [3.49, 1.67, 15.09], [2.04, 4.21, 16.53], [0.84, 0.87, 16.53], [0.0, 3.24, 17.38], [2.89, 1.84, 17.38], [5.77, 0.0, 17.38], [4.93, 0.87, 18.24], [-2.04, 4.21, 18.24], [2.16, 1.65, 19.71], [0.41, 3.31, 19.82], [-1.78, 4.17, 20.56], [4.17, 0.5, 20.41], [1.27, 2.4, 20.64], [2.05, 3.2, 21.61], [0.42, 1.43, 21.39], [-1.03, 3.95, 22.79], [3.49, 0.71, 22.62], [2.86, 3.04, 24.24], [-0.36, 1.66, 23.71], [-0.22, 4.96, 23.53], [1.74, 0.78, 24.28], [0.67, 4.24, 24.49], [3.89, 3.1, 35.95], [2.41, 0.53, 36.21], [-0.19, 4.1, 33.69], [2.66, 4.08, 33.68], [2.93, 2.55, 31.34], [-1.4, 5.09, 31.34], [-1.19, 3.52, 29.0], [1.72, 3.52, 29.02], [1.88, 1.96, 26.73], [-2.43, 4.55, 26.59], [5.33, 0.56, 35.95], [0.97, 3.07, 36.21], [1.25, 1.56, 33.69], [4.11, 1.54, 33.68], [1.48, 5.09, 31.34], [0.04, 2.55, 31.34], [0.25, 0.99, 28.96], [3.18, 1.0, 28.99], [0.42, 4.45, 26.79], [-1.01, 1.98, 26.46]], "largest_force_eV_per_A": 0.055}, "notes_on_the_results": {"warnings": ["Alone, the slab of Ag₂SO₄ carries a field, by which its bare levels were moved 0.13 eV."]}, "run_times": ["structure search with the learned potential PET-MAD and D3 (62 atoms): 214 s on 16 vCPUs (AMD EPYC).", "r²SCAN+rVV10 potentials and edges of a bulk crystal in our DFT code (14 atoms): 7 s on 16 vCPUs (AMD EPYC).", "HSE06 band edges of a bulk crystal in our DFT code (14 atoms): 24 s on 16 vCPUs (AMD EPYC).", "r²SCAN+rVV10 relaxation of a slab in our DFT code, 3 runs (20 to 62 atoms): 27 to 191 s each on 16 vCPUs (AMD EPYC, Intel Xeon).", "r²SCAN+rVV10 single point of a slab in our DFT code, 3 runs (20 to 62 atoms): 16 to 133 s each on 16 vCPUs (AMD EPYC)."]}